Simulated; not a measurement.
{"material": "P4/mbm Nb₃Si₂(110) on P-4m2 InGaAs₂(112) [zincblende (110)]", "family": "metals on semiconductors and insulators", "design": {"substrate": "InGaAs2", "film": "Nb3Si2", "fit": 1}, "method": "One abrupt interface between two stoichiometric slabs in vacuum, at 0 K, with the film strained to the substrate. Indices are on the axes of each space group's standard setting. Each crystal was relaxed beforehand in r²SCAN+rVV10 in VASP. The learned potential PET-MAD ranked its faces and endings, and with D3 chose the arrangement, and but for magnetic metals and some other magnets set the film's thinning and inner displacements and each slab's far face, which DFT holds as they are. r²SCAN+rVV10 in our DFT code (PAW, 480 eV, dipole correction) relaxed up to 6 Å on each side of the interface, and the same atoms of each slab alone, for up to three pairs of endings. The values are those of the pair with the highest work of separation less the cost of its two cuts, which is the potential's less what the bare slabs gain in DFT. Band edges are those of the unstrained bulk crystals in HSE06, plus any spin–orbit shift from r²SCAN in VASP, lined up by the atoms' potentials in each slab's middle, and followed to the interface along any field there.", "check_against_measurements": {"summary": "The barriers were compared with published measurements on 249 pairs, whatever face was measured and with a pair's two barriers related by its measured gap, and were 0.45 eV off for electrons and 0.53 for holes (root mean square), with the largest misses on wide gaps. Their differences between two substrates under one metal beat predicting none, though for electrons only narrowly without the gaps of over 5 eV, but those between two metals on one substrate didn't: they were 0.44 eV off against 0.38, though 70% of those measured at 0.2 eV or more had the right sign. The works were compared with those of 62 pairs, mostly from liquid drops on ceramics or glass and then raised by 28% (the median by which the solid metals' calculated surface energies exceed their liquids' measured surface tensions), and were 0.76 J/m² too high on average, most of all on nitrides, SiC and diamond, and their differences were worse than predicting none (1.04 against 0.54 J/m²). The dipole is unchecked. Where two metals' barriers were calculated to differ by 0.65 eV or more, the measured difference was typically a third of that, so a ranking of metals is the calculation's, and may not hold in real contacts. The 25 electron barriers that were calculated at 0.6 eV or less, with 1.5 eV or more for holes, were 0.5 eV too low on average. About a fifth of the library was added after this comparison: most of its magnets, ordered alloys and semimetals, every crystal of over 24 atoms, and those with Pr, Nd or a noble gas. Eleven electron barriers with those metals, seven of them Cr's, were then 0.77 eV off, or 0.43 without Cr on BN, which was 2.2 eV too low. Three more were stopped unfinished.", "properties": {"electron barrier": {"bar": "missed, with an error in a change of substrate of 0.63 eV, against a bar of 0.40 and 1.31 for predicting no change", "least_change_taken_as_resolved": "0.65 eV"}, "hole barrier": {"bar": "missed, with an error in a change of substrate of 0.80 eV, against a bar of 0.40 and 1.71 for predicting no change", "least_change_taken_as_resolved": "0.8 eV"}}, "failed": {"a barrier's change between two metals on one substrate": "an error of 0.44 eV, against a bar of 0.40 and 0.38 for predicting no change", "work of separation": "an error in a change of 1.04 J/m², against a bar of 0.45 and 0.54 for predicting no change"}}, "known_limit": "Against measurements of liquid metals on crystals with a gap, this method's works of separation did worse than predicting no change. They are those of ideal, clean faces, and can be many times the measured ones, above all on diamond, SiC and nitrides.", "warnings": ["InGaAs₂ is a small ordered cell, which stands for a crystal whose mixed atoms are usually disordered. Its gap and band edges may differ from a random one's by a few tenths of an eV.", "Nothing tests how far the two crystals would react in time, or whether this interface could be grown. Other faces, endings or oxygen contents can give very different values."], "caution": "Some of these results are doubtful; see the notes after them.", "substrate": {"formula": "InGaAs2", "space_group": "P-4m2", "lattice_lengths_A": [4.129, 4.129, 5.929], "face": "(112)", "cells_in_the_ending": 1, "outer_planes_before_relaxing": "InGaAs₂, InGaAs₂ at 2.2 Å", "on_the_relaxed_bare_face": "each element's outermost atom lies at a depth of 0.0 Å for As, 0.7 Å for In and 0.8 Å for Ga", "hse06_gap_eV": 0.56, "r2scan_rvv10_gap_without_spin_orbit_coupling_eV": 0.33, "spin_orbit_coupling_included": true, "bare_ionisation_energy_eV": 5.04, "bare_electron_affinity_eV": 4.49}, "film": {"formula": "Nb3Si2", "space_group": "P4/mbm", "lattice_lengths_A": [6.72, 6.72, 3.497], "face": "(110)", "cells_in_the_ending": 1, "outer_planes_before_relaxing": "Si, Nb at 0.4 Å, Nb₂ at 1.2 Å, Nb at 1.9 Å", "on_the_relaxed_bare_face": "each element's outermost atom lies at a depth of 0.0 Å for Si and 0.6 Å for Nb", "note": "The lattice lengths are the unstrained crystal's, and the bare levels the strained film's.", "bare_work_function_eV": 4.63}, "fit": "3 cells of Nb₃Si₂(110) on 2 of InGaAs₂(112), with [001] along [20-1], in 97.2 Å² and 178 atoms; the film is strained by +0.6% and −3.1% in the plane and +1.1% along its normal", "values": {"electron_barrier_eV": -0.1, "hole_barrier_eV": 0.66, "work_of_separation_J_per_m2": 2.5, "shortest_distance_across_A": 2.34, "interface_dipole_eV": 0.25}, "standard_errors": {"electron_barrier_eV": 0.2, "hole_barrier_eV": 0.2, "interface_dipole_eV": 0.2}, "definitions": {"electron_barrier_eV": "The substrate's conduction edge less the Fermi level.", "hole_barrier_eV": "The Fermi level less the substrate's valence edge.", "work_of_separation_J_per_m2": "The energy to part the interface into two relaxed slabs, with the film still strained.", "shortest_distance_across_A": "The shortest distance between an atom of the substrate and one of the film.", "interface_dipole_eV": "How far joining raises the film's levels against the substrate's, from where a common vacuum level puts them.", "standard_errors": "Rough allowances for tied endings, a field in a slab, charge in r²SCAN's bands or a semimetal's gap on the k-mesh. They aren't statistical, and leave out the method's own error."}, "search": ["the learned potential PET-MAD, with D3's dispersion, relaxed 64 placings of 3 pairs of endings, and has a work of separation of 2.50 J/m² for this one", "InGaAs₂ ends, before relaxing and in one cell of its face, in InGaAs₂, InGaAs₂ at 2.2 Å", "Nb₃Si₂ ends, before relaxing and in one cell of its face, in Si, Nb at 0.4 Å, Nb₂ at 1.2 Å, Nb at 1.9 Å", "InGaAs₂'s indices are on its ordered cell's axes, and its (112) is the (110) face of its parent zincblende"], "other_endings": ["in the same DFT with Nb₃Si₂ ending in NbSi, Si at 1.2 Å, Nb at 1.6 Å, Nb₂ at 2.4 Å (the cut goes through a plane of Nb₂Si₂, and leaves it partly filled, with NbSi), which ranks 0.97 J/m² behind: electron barrier 0.19 eV, hole barrier 0.37 eV, dipole −0.18 eV and work of separation 1.55 J/m², with a bare work function of 4.50 eV for Nb₃Si₂ and Si–As nearest across (its joined cell's furthest atom, of Ga, moved 1.79 Å; less sure, for charge in r²SCAN's own bands, a rearranged joined cell and the start of a reaction or of mixing)", "in the same DFT with Nb₃Si₂ ending in Nb₂Si₂, Si at 1.2 Å, Nb at 1.6 Å, Nb₂ at 2.4 Å, which ranks 1.14 J/m² behind: electron barrier −0.18 eV, hole barrier 0.74 eV, dipole +0.14 eV and work of separation 1.35 J/m², with a bare work function of 4.44 eV for Nb₃Si₂ and Si–As nearest across (its joined cell's furthest atom, of Ga, moved 1.05 Å; less sure, for charge in r²SCAN's own bands and a negative barrier)"], "bonding": "shortest distance across 2.34 Å (Si–As, the film's atom first); contacts within 1.17 times their covalent radii and 0.7 Å of both atoms' shortest: Si–As 2.1 per nm² at 2.34 Å, Si–Ga 1.0 per nm² at 2.40 Å, Nb–As 7.2 per nm² at 2.59–2.87 Å, Nb–Ga 4.1 per nm² at 2.68–3.03 Å, Nb–In 5.1 per nm² at 2.77–3.27 Å, Si–In 1.0 per nm² at 2.78 Å", "structure": {"cell_A": [[5.839, 8.321, 0.0], [-5.839, 8.321, 0.0], [0.0, 0.0, 50.4]], "symbols": "As In Ga As As In Ga As As In Ga As As In Ga As As In Ga As As In Ga As As In Ga As As In Ga As As In Ga As As In Ga As As In Ga As As In Ga As As In Ga As As In Ga As As In Ga As As In Ga As As In Ga As As In Ga As As In Ga As As In Ga As As In Ga As As In Ga As Nb Nb Si Si Si Nb Nb Nb Nb Si Nb Nb Si Si Si Nb Nb Nb Nb Si Nb Nb Si Si Si Nb Nb Nb Nb Si Nb Nb Si Si Si Nb Nb Nb Nb Si Nb Nb Si Si Si Nb Nb Nb Nb Si Nb Nb Si Si Si Nb Nb Nb Nb Si Nb Nb Si Si Si Nb Nb Nb Nb Si Nb Nb Si Si Si Nb Nb Nb Nb Si Nb Nb Si Si Si Nb Nb Nb Nb Si", "substrate_atoms": 88, "positions_from_the_learned_potential_A": [[-1.53, 10.0, 7.22], [-0.41, 3.92, 7.95], [5.42, 8.0, 8.02], [4.08, 6.08, 7.38], [1.47, 7.96, 9.56], [-2.9, 10.12, 9.49], [2.93, 5.97, 9.57], [1.48, 3.97, 9.72], [-1.47, 14.24, 11.61], [-0.02, 8.09, 11.73], [-0.02, 3.9, 11.72], [-1.51, 10.24, 11.75], [1.46, 3.85, 13.7], [2.92, 6.02, 13.78], [-2.92, 10.18, 13.78], [1.46, 8.18, 13.86], [-1.46, 10.13, 15.78], [-0.0, 12.29, 15.86], [-0.0, 8.13, 15.86], [-1.46, 14.46, 15.94], [1.46, 8.08, 17.86], [-2.92, 10.24, 17.94], [2.92, 6.08, 17.94], [1.46, 4.09, 18.02], [-1.46, 14.35, 19.94], [0.0, 8.19, 20.02], [-0.0, 12.35, 20.02], [-1.46, 10.36, 20.1], [1.46, 3.98, 22.02], [2.92, 6.15, 22.1], [-2.92, 10.31, 22.1], [1.46, 8.31, 22.18], [-1.47, 10.22, 24.12], [0.02, 4.07, 24.18], [0.01, 8.25, 24.19], [-1.41, 14.55, 24.24], [1.5, 8.19, 26.19], [-2.95, 10.3, 26.26], [2.96, 6.23, 26.19], [1.5, 4.23, 26.33], [4.06, 6.3, 28.51], [-5.27, 8.21, 28.51], [0.24, 4.3, 28.45], [-1.75, 10.89, 28.51], [4.31, 10.0, 7.22], [-0.41, 12.24, 7.95], [-0.42, 8.0, 8.02], [-1.76, 6.08, 7.38], [-4.37, 7.96, 9.56], [2.94, 10.12, 9.49], [-2.91, 5.97, 9.57], [1.48, 12.29, 9.72], [-1.47, 5.92, 11.61], [-0.02, 16.42, 11.73], [-0.02, 12.22, 11.72], [4.33, 10.24, 11.75], [1.46, 12.17, 13.7], [-2.92, 6.02, 13.78], [2.92, 10.18, 13.78], [-4.38, 8.18, 13.86], [4.38, 10.13, 15.78], [-0.0, 3.97, 15.86], [-0.0, 16.45, 15.86], [-1.46, 6.13, 15.94], [-4.38, 8.08, 17.86], [2.92, 10.24, 17.94], [-2.92, 6.08, 17.94], [1.46, 12.41, 18.02], [-1.46, 6.03, 19.94], [-0.0, 16.52, 20.02], [-0.0, 4.03, 20.02], [4.38, 10.36, 20.1], [1.46, 12.3, 22.02], [-2.92, 6.15, 22.1], [2.92, 10.31, 22.1], [-4.38, 8.31, 22.18], [4.33, 10.27, 24.17], [-0.0, 12.36, 24.14], [5.77, 8.28, 24.12], [-1.42, 6.24, 24.23], [-4.43, 8.16, 26.1], [2.94, 10.37, 26.42], [-2.99, 6.16, 26.09], [1.41, 12.52, 26.31], [-1.54, 6.13, 28.09], [0.69, 7.49, 28.56], [-0.13, 12.71, 28.2], [4.28, 10.29, 28.71], [-4.09, 9.96, 42.78], [-1.05, 3.63, 42.78], [-1.59, 10.26, 43.18], [0.34, 8.88, 43.18], [1.32, 4.02, 41.94], [-1.6, 8.18, 41.44], [-0.63, 5.41, 40.68], [-2.57, 10.96, 40.68], [0.34, 2.64, 39.89], [-0.63, 9.57, 39.5], [-0.26, 7.23, 38.29], [-2.94, 9.14, 38.29], [0.34, 4.71, 38.29], [2.3, 3.34, 38.29], [-0.63, 9.57, 37.07], [0.35, 2.64, 36.63], [-2.57, 10.96, 35.89], [-0.63, 5.41, 35.88], [-1.6, 8.18, 35.16], [1.32, 4.03, 34.7], [-4.17, 10.01, 33.54], [-0.99, 3.6, 33.52], [-1.63, 10.28, 33.49], [0.34, 8.87, 33.52], [1.33, 4.04, 32.28], [-1.62, 8.2, 31.91], [-0.63, 5.42, 30.98], [-2.58, 10.94, 31.02], [0.31, 2.61, 30.51], [-0.46, 9.56, 29.95], [-0.2, 15.51, 42.78], [2.84, 9.18, 42.78], [-3.54, 7.49, 43.18], [-1.61, 6.1, 43.18], [-0.63, 1.25, 41.94], [-3.55, 5.41, 41.44], [3.27, 10.96, 40.68], [-4.52, 8.18, 40.68], [4.24, 8.18, 39.89], [-2.57, 6.8, 39.5], [-2.21, 4.46, 38.29], [0.95, 14.68, 38.29], [4.23, 10.26, 38.29], [0.35, 0.56, 38.29], [-2.57, 6.8, 37.07], [4.24, 8.18, 36.63], [-4.52, 8.18, 35.89], [3.27, 10.96, 35.88], [-3.53, 5.4, 35.16], [-0.63, 1.25, 34.72], [-0.26, 15.55, 33.54], [2.89, 9.13, 33.56], [-3.55, 7.5, 33.53], [-1.56, 6.1, 33.47], [-0.67, 1.25, 32.34], [-3.54, 5.41, 31.97], [3.25, 10.93, 31.06], [-4.54, 8.21, 31.18], [4.22, 8.2, 30.45], [-2.78, 6.84, 29.94], [-2.15, 12.73, 42.78], [0.89, 6.4, 42.78], [0.36, 13.04, 43.18], [2.28, 11.65, 43.18], [3.27, 6.79, 41.94], [0.35, 10.96, 41.44], [1.32, 8.18, 40.68], [-0.63, 13.73, 40.68], [2.29, 5.41, 39.89], [1.32, 12.34, 39.5], [1.68, 10.0, 38.29], [-0.99, 11.91, 38.29], [2.28, 7.48, 38.29], [4.25, 6.11, 38.29], [1.32, 12.34, 37.07], [2.29, 5.41, 36.63], [-0.63, 13.73, 35.89], [1.32, 8.18, 35.88], [0.34, 10.96, 35.16], [3.26, 6.78, 34.71], [-2.2, 12.77, 33.5], [0.96, 6.36, 33.51], [0.33, 13.06, 33.5], [2.31, 11.63, 33.51], [3.3, 6.77, 32.31], [0.34, 10.97, 31.97], [1.36, 8.18, 31.18], [-0.61, 13.72, 31.0], [2.31, 5.45, 30.44], [1.43, 12.35, 30.0]], "relaxed_positions_A": [[-1.53, 10.0, 7.22], [-0.41, 3.92, 7.95], [5.42, 8.0, 8.02], [4.08, 6.08, 7.38], [1.47, 7.96, 9.56], [-2.9, 10.12, 9.49], [2.93, 5.97, 9.57], [1.48, 3.97, 9.72], [-1.47, 14.24, 11.61], [-0.02, 8.09, 11.73], [-0.02, 3.9, 11.72], [-1.51, 10.24, 11.75], [1.46, 3.85, 13.7], [2.92, 6.02, 13.78], [-2.92, 10.18, 13.78], [1.46, 8.18, 13.86], [-1.46, 10.13, 15.78], [0.0, 12.29, 15.86], [0.0, 8.13, 15.86], [-1.46, 14.46, 15.94], [1.46, 8.08, 17.86], [-2.92, 10.24, 17.94], [2.92, 6.08, 17.94], [1.46, 4.09, 18.02], [-1.46, 14.35, 19.94], [0.0, 8.19, 20.02], [0.0, 12.35, 20.02], [-1.46, 10.36, 20.1], [1.46, 3.98, 22.02], [2.92, 6.15, 22.1], [-2.92, 10.31, 22.1], [1.46, 8.31, 22.18], [-1.47, 10.22, 24.09], [0.01, 4.07, 24.19], [0.02, 8.24, 24.19], [-1.41, 14.56, 24.23], [1.5, 8.21, 26.17], [-2.94, 10.29, 26.25], [2.99, 6.25, 26.2], [1.54, 4.24, 26.3], [4.03, 6.25, 28.54], [-5.31, 8.34, 28.52], [0.49, 4.38, 28.52], [-1.72, 10.85, 28.5], [4.31, 10.0, 7.22], [-0.41, 12.24, 7.95], [-0.42, 8.0, 8.02], [-1.76, 6.08, 7.38], [-4.37, 7.96, 9.56], [2.94, 10.12, 9.49], [-2.91, 5.97, 9.57], [1.48, 12.29, 9.72], [-1.47, 5.92, 11.61], [-0.02, 16.42, 11.73], [-0.02, 12.22, 11.72], [4.33, 10.24, 11.75], [1.46, 12.17, 13.7], [-2.92, 6.02, 13.78], [2.92, 10.18, 13.78], [-4.38, 8.18, 13.86], [4.38, 10.13, 15.78], [0.0, 3.97, 15.86], [0.0, 16.45, 15.86], [-1.46, 6.13, 15.94], [-4.38, 8.08, 17.86], [2.92, 10.24, 17.94], [-2.92, 6.08, 17.94], [1.46, 12.41, 18.02], [-1.46, 6.03, 19.94], [0.0, 16.52, 20.02], [0.0, 4.03, 20.02], [4.38, 10.36, 20.1], [1.46, 12.3, 22.02], [-2.92, 6.15, 22.1], [2.92, 10.31, 22.1], [-4.38, 8.31, 22.18], [4.33, 10.27, 24.15], [-0.01, 12.37, 24.14], [5.78, 8.28, 24.12], [-1.43, 6.25, 24.23], [-4.44, 8.16, 26.1], [2.96, 10.38, 26.42], [-2.98, 6.18, 26.13], [1.43, 12.53, 26.29], [-1.53, 6.08, 28.11], [0.69, 7.49, 28.55], [-0.13, 12.7, 28.19], [4.22, 10.3, 28.73], [-4.11, 9.95, 42.84], [-1.07, 3.62, 42.84], [-1.61, 10.26, 43.25], [0.32, 8.87, 43.24], [1.31, 4.01, 42.0], [-1.62, 8.18, 41.5], [-0.64, 5.4, 40.75], [-2.59, 10.95, 40.74], [0.33, 2.63, 39.96], [-0.64, 9.56, 39.56], [-0.28, 7.22, 38.35], [-2.95, 9.13, 38.35], [0.32, 4.7, 38.35], [2.28, 3.33, 38.35], [-0.64, 9.56, 37.13], [0.33, 2.63, 36.69], [-2.59, 10.95, 35.95], [-0.64, 5.4, 35.95], [-1.61, 8.17, 35.22], [1.31, 4.02, 34.74], [-4.18, 10.01, 33.57], [-1.0, 3.58, 33.56], [-1.65, 10.27, 33.54], [0.34, 8.86, 33.57], [1.3, 4.02, 32.29], [-1.61, 8.17, 31.98], [-0.68, 5.41, 31.04], [-2.59, 10.93, 31.02], [0.29, 2.6, 30.52], [-0.51, 9.54, 30.01], [-0.22, 15.5, 42.84], [2.83, 9.17, 42.84], [-3.55, 7.48, 43.25], [-1.63, 6.1, 43.24], [-0.64, 1.24, 42.0], [-3.56, 5.4, 41.5], [3.25, 10.95, 40.75], [-4.53, 8.17, 40.74], [4.22, 8.18, 39.96], [-2.59, 6.79, 39.56], [-2.22, 4.45, 38.35], [0.94, 14.68, 38.35], [4.22, 10.25, 38.35], [0.34, 0.56, 38.35], [-2.59, 6.79, 37.13], [4.22, 8.18, 36.69], [-4.53, 8.18, 35.95], [3.25, 10.95, 35.95], [-3.56, 5.4, 35.21], [-0.64, 1.24, 34.76], [-0.27, 15.54, 33.57], [2.89, 9.12, 33.6], [-3.57, 7.5, 33.57], [-1.59, 6.08, 33.53], [-0.67, 1.24, 32.36], [-3.57, 5.4, 31.99], [3.25, 10.94, 31.05], [-4.53, 8.18, 31.17], [4.21, 8.16, 30.49], [-2.72, 6.85, 29.97], [-2.16, 12.73, 42.84], [0.88, 6.4, 42.84], [0.34, 13.03, 43.25], [2.27, 11.64, 43.24], [3.25, 6.79, 42.0], [0.33, 10.95, 41.5], [1.3, 8.18, 40.75], [-0.64, 13.72, 40.74], [2.28, 5.4, 39.96], [1.31, 12.34, 39.56], [1.67, 10.0, 38.35], [-1.01, 11.9, 38.35], [2.27, 7.48, 38.35], [4.23, 6.1, 38.35], [1.31, 12.34, 37.13], [2.28, 5.4, 36.69], [-0.64, 13.72, 35.95], [1.31, 8.18, 35.95], [0.32, 10.96, 35.21], [3.25, 6.78, 34.75], [-2.22, 12.76, 33.53], [0.94, 6.35, 33.55], [0.31, 13.06, 33.54], [2.3, 11.63, 33.54], [3.28, 6.78, 32.36], [0.33, 10.96, 32.01], [1.36, 8.2, 31.19], [-0.65, 13.7, 31.01], [2.24, 5.51, 30.49], [1.38, 12.31, 30.02]], "largest_force_eV_per_A": 0.079}, "notes_on_the_results": {"warnings": ["The Fermi level has reached r²SCAN's own conduction band, whose carriers hold it back, so the barriers are less sure. The edges are read just behind the relaxed atoms.", "A negative barrier's size isn't reliable, since the edges were corrected after the charge had settled, and the k-mesh misses the band's extremum. It means that there is little or no barrier, and that the other is about the gap."]}, "run_times": ["structure search with the learned potential PET-MAD and D3 (178 atoms): 531 s on 16 vCPUs (AMD EPYC).", "r²SCAN+rVV10 potentials and edges of a bulk crystal in our DFT code (4 atoms): 6 s on 16 vCPUs (AMD EPYC).", "HSE06 band edges of a bulk crystal in our DFT code (4 atoms): 7 s on 16 vCPUs (AMD EPYC).", "r²SCAN+rVV10 relaxation of a slab in our DFT code, 7 runs (88 to 178 atoms): 77 to 712 s each on 16 vCPUs (AMD EPYC, Intel Xeon).", "r²SCAN+rVV10 single point of a slab in our DFT code, 3 runs (178 atoms): 354 to 486 s each on 60 vCPUs (AMD EPYC, Intel Xeon).", "r²SCAN+rVV10 single point of a slab in our DFT code, 4 runs (88 to 90 atoms): 41 to 215 s each on 16 vCPUs (AMD EPYC, Intel Xeon)."]}